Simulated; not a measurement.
{"title": "Ordered monolayers of R–C≡CH (R = phenyl) on bare Pt(111)", "method": "Plane-wave PAW DFT in VASP 6.6.1, at 0 K with no vibrations. rev-vdW-DF2 relaxed the structures, and r²SCAN+rVV10, optB88-vdW and BEEF-vdW are single points on those. The three vdW-DFs use VASP's recommended PAW datasets at 500 eV, and r²SCAN+rVV10 harder ones at 600 eV. The single points have real-space projectors, a dipole correction and on a metal a finer mesh of k-points than the relaxations. Smearing is Gaussian, of 0.15 eV on a metal and otherwise 0.03, and energies are extrapolated to none. At each density, rigid molecules with extended chains were packed from random starts, the learned potential PET-MAD-S with D3 relaxed and varied the best of those, and DFT relaxed the lowest few. The free molecule is the lowest of up to four conformers, with its chain extended. Further searches started with a ring lying flat on the face, and at each density also with an upright molecule beside it. That one had to stay bound to the face.", "known_errors": "This kind of calculation missed our marks against measured monolayers, each of which was compared at its measured density, or else at the one with the lowest energy per molecule. For 33 layers the change of work function was off by 0.5 to 0.6 eV (69 to 87%, by the functional), mostly too negative, which is about as poor as guessing one value. Only 8 of those were measured from a clean face, and there rev-vdW-DF2 was off by 0.4 eV (56%). The tilts of 22 were off by 23° (109%), mostly too large. The thicknesses of 13 were off by 18%, and the densities of 18 by 19%, both mostly too small. The energies are unchecked. A second, harder search of 55 random layers found a packing over 0.1 eV lower for 3 of them, by up to 0.3 eV (16%). It moved their changes of work function, which depend strongly on the packing, by about 0.14 eV (12%) on average, and by up to 1.6 eV. Finer k-points moved 16 layers' energies by at most 0.02 eV (0.3% on average). The layer is a perfect crystal with at most three molecules in its cell, on a flat face. So small a cell can space the heads unevenly, which overstates a layer's crowding. A real layer has disordered chains, domains and pinholes, and may rebuild the face, as thiolates do on Cu, Ag and Au by binding adatoms. The search started from the stated form of the head, with acidic protons free to move, so another form may be lower. No barrier to forming the layer, or to its falling apart, was calculated. The energies leave out the entropy that a gas loses on binding, and any solvent, so they don't by themselves say which density forms. ", "face": {"name": "bare Pt(111)", "made": "The slab was cut from the bulk crystal, with 4 atomic layers. The lowest 2 are held at the bulk's places. It keeps the lattice constants of r²SCAN+rVV10, and was relaxed again in each layer's own cell."}, "molecule": {"formula": "C₈H₆", "smiles": "C#Cc1ccccc1", "R": "phenyl"}, "equation": "R–C≡CH → RCC* + ½ H₂", "notation": "* marks what is on the face, and a negative energy is downhill from the clean face and the gas. A tilt is from the face's normal, and the thickness runs from the clean face's highest atom to each molecule's highest, both other than H, and is averaged over the cell's molecules. The change of work function is that of the vacuum level over the face, against that under the slab.", "layers": [{"molecules_per_nm²": 5.0, "area_per_molecule_Å²": 20.0, "molecules_in_the_cell": 2, "k_points": "5×9", "energy_of_the_equation_per_molecule_eV": {"rev-vdW-DF2": -1.66, "r²SCAN+rVV10": -1.97, "optB88-vdW": -1.68, "BEEF-vdW": -1.0}, "energy_per_area_in_rev-vdW-DF2_eV_per_nm²": -8.3, "change_of_work_function_eV": {"rev-vdW-DF2": -2.53, "r²SCAN+rVV10": -2.56, "optB88-vdW": -2.5, "BEEF-vdW": -2.37}, "work_function_of_the_clean_slab_eV": {"rev-vdW-DF2": 5.97, "r²SCAN+rVV10": 5.83, "optB88-vdW": 5.98, "BEEF-vdW": 5.91}, "tilt_of_each_tail_degrees": [20, 9], "thickness_Å": 6.2, "each_molecule's_bonds_to_the_face_Å": ["C–Pt 1.98, C–Pt 1.99, C–Pt 2.10, C–Pt 2.12, C–Pt 2.25", "C–Pt 1.98, C–Pt 1.99, C–Pt 1.99, C–Pt 2.25"], "packings_relaxed_with_the_potential": 68, "DFT's_other_packings_above_it_eV_per_molecule": [0.12, 0.13], "notes_on_the_results": {"doubts": ["One of the face's Pt has moved by 1.3 Å under the layer, and the values include that change of the face."]}}, {"molecules_per_nm²": 4.28, "area_per_molecule_Å²": 23.4, "molecules_in_the_cell": 2, "k_points": "7×7", "energy_of_the_equation_per_molecule_eV": {"rev-vdW-DF2": -1.63, "r²SCAN+rVV10": -1.91, "optB88-vdW": -1.55, "BEEF-vdW": -0.94}, "energy_per_area_in_rev-vdW-DF2_eV_per_nm²": -7.0, "change_of_work_function_eV": {"rev-vdW-DF2": -2.58, "r²SCAN+rVV10": -2.61, "optB88-vdW": -2.52, "BEEF-vdW": -2.41}, "work_function_of_the_clean_slab_eV": {"rev-vdW-DF2": 5.98, "r²SCAN+rVV10": 5.83, "optB88-vdW": 5.98, "BEEF-vdW": 5.92}, "tilt_of_each_tail_degrees": [27, 14], "thickness_Å": 5.9, "each_molecule's_bonds_to_the_face_Å": ["C–Pt 2.00, C–Pt 2.03, C–Pt 2.06, C–Pt 2.18", "C–Pt 1.99, C–Pt 2.01, C–Pt 2.06, C–Pt 2.18"], "packings_relaxed_with_the_potential": 61, "DFT's_other_packings_above_it_eV_per_molecule": [0.01, 0.03]}, {"molecules_per_nm²": 3.75, "area_per_molecule_Å²": 26.7, "molecules_in_the_cell": 1, "k_points": "8×9", "energy_of_the_equation_per_molecule_eV": {"rev-vdW-DF2": -1.73, "r²SCAN+rVV10": -2.01, "optB88-vdW": -1.65, "BEEF-vdW": -1.15}, "energy_per_area_in_rev-vdW-DF2_eV_per_nm²": -6.5, "change_of_work_function_eV": {"rev-vdW-DF2": -2.43, "r²SCAN+rVV10": -2.45, "optB88-vdW": -2.4, "BEEF-vdW": -2.22}, "work_function_of_the_clean_slab_eV": {"rev-vdW-DF2": 5.99, "r²SCAN+rVV10": 5.85, "optB88-vdW": 6.0, "BEEF-vdW": 5.92}, "tilt_of_each_tail_degrees": [22], "thickness_Å": 6.0, "each_molecule's_bonds_to_the_face_Å": ["C–Pt 2.00, C–Pt 2.02, C–Pt 2.05, C–Pt 2.20"], "packings_relaxed_with_the_potential": 53, "DFT's_other_packings_above_it_eV_per_molecule": [0.04, 0.17]}], "between_the_densities": {"molecules_per_nm²_with_the_lowest_energy_per_molecule": {"rev-vdW-DF2": 3.75, "r²SCAN+rVV10": 3.75, "optB88-vdW": 5.0, "BEEF-vdW": 3.75}, "one_density_is_within_0.05_eV_of_the_lowest_in_every_method": true, "energy_of_each_added_molecule_eV": {"from 3.75 to 4.28 per nm²": {"rev-vdW-DF2": -1.0, "r²SCAN+rVV10": -1.3, "optB88-vdW": -0.9, "BEEF-vdW": 0.5}, "from 4.28 to 5.00 per nm²": {"rev-vdW-DF2": -1.9, "r²SCAN+rVV10": -2.3, "optB88-vdW": -2.5, "BEEF-vdW": -1.4}}, "note": "An added molecule's energy is a small difference between two layers, which magnifies their errors several times."}, "structure_of_one_layer": {"molecules_per_nm²": 4.28, "cell_Å": [[-5.551, -4.807, 0.0], [1.388, -7.211, 0.0], [0.0, 0.0, 36.0]], "atoms_Å": ["Pt 0.00 -3.21 1.00 held", "Pt -4.16 -8.81 3.27 held", "Pt -2.81 -9.62 5.55", "Pt -2.84 -3.23 7.94", "Pt 0.00 -8.01 1.00 held", "Pt 0.00 -1.60 3.27 held", "Pt -4.15 -7.21 5.56", "Pt -2.96 -7.90 7.93", "Pt -4.16 -5.61 1.00 held", "Pt -2.78 -6.41 3.27 held", "Pt -1.41 -7.20 5.60", "Pt 0.04 -8.08 8.07", "Pt -4.16 -10.42 1.00 held", "Pt -4.16 -4.01 3.27 held", "Pt -2.76 -4.79 5.62", "Pt -1.56 -5.53 8.01", "Pt -2.78 -3.21 1.00 held", "Pt -1.39 -4.01 3.27 held", "Pt -0.03 -4.82 5.54", "Pt -4.13 -10.38 7.84", "Pt -2.78 -8.01 1.00 held", "Pt -1.39 -8.81 3.27 held", "Pt -1.42 -2.37 5.56", "Pt -0.08 -3.23 7.78", "Pt -1.39 -5.61 1.00 held", "Pt 0.00 -6.41 3.27 held", "Pt -0.05 -0.01 5.55", "Pt -4.25 -5.58 7.81", "C -2.86 -1.66 9.18", "C -3.88 -1.13 9.88", "C -4.49 -0.90 11.13", "C -3.83 -1.28 12.33", "C -4.41 -1.02 13.56", "C -5.65 -0.36 13.64", "C -6.31 0.02 12.47", "C -5.74 -0.24 11.22", "H -2.86 -1.78 12.26", "H -3.89 -1.31 14.48", "H -6.10 -0.16 14.61", "H -7.28 0.52 12.52", "H -6.25 0.06 10.30", "C 0.12 -6.37 9.12", "C -0.78 -5.75 9.90", "C -1.06 -5.44 11.26", "C -2.24 -4.77 11.65", "C -2.50 -4.56 13.00", "C -1.59 -5.00 13.97", "C -0.41 -5.65 13.59", "C -0.14 -5.87 12.25", "H -2.94 -4.44 10.87", "H -3.42 -4.07 13.30", "H -1.80 -4.84 15.03", "H 0.31 -5.98 14.35", "H 0.78 -6.38 11.93"]}, "run_times": ["rev-vdW-DF2 relaxation of a molecule in VASP, with the learned potential PET-MAD-S choosing the steps (14 atoms): 182 s on 32 vCPUs (AMD EPYC).", "single points of a molecule in VASP, in rev-vdW-DF2, optB88-vdW, BEEF-vdW (14 atoms): 249 s on 32 vCPUs (AMD EPYC).", "single points of a molecule in VASP, in r²SCAN+rVV10 (14 atoms): 200 s on 32 vCPUs (AMD EPYC).", "rev-vdW-DF2 relaxation of a molecule in VASP, with the learned potential PET-MAD-S choosing the steps (2 atoms): 160 s on 8 vCPUs (AMD EPYC).", "single points of a molecule in VASP, in rev-vdW-DF2, optB88-vdW, BEEF-vdW (2 atoms): 206 s on 8 vCPUs (AMD EPYC).", "single points of a molecule in VASP, in r²SCAN+rVV10 (2 atoms): 183 s on 8 vCPUs (AMD EPYC).", "search over packings with the learned potential PET-MAD-S and D3, 5 runs (50 to 58 atoms): 195 to 664 s each on 32 vCPUs (AMD EPYC, Intel Xeon).", "rev-vdW-DF2 relaxation in VASP, with the learned potential PET-MAD-S choosing the steps, 15 runs (16 to 50 atoms): 718 to 3,145 s each on 16 vCPUs (AMD EPYC, Intel Xeon).", "single points in VASP, in rev-vdW-DF2, optB88-vdW, BEEF-vdW, 10 runs (16 to 50 atoms): 1,313 to 5,466 s each on 16 vCPUs (AMD EPYC, Intel Xeon).", "single points in VASP, in r²SCAN+rVV10, 6 runs (16 to 54 atoms): 1,863 to 6,618 s each on 32 vCPUs (AMD EPYC, Intel Xeon).", "single points in VASP, in rev-vdW-DF2, with spin, 2 runs (29 to 50 atoms): 418 to 1,560 s each on 16 vCPUs (AMD EPYC).", "rev-vdW-DF2 relaxation in VASP, with the learned potential PET-MAD-S choosing the steps, 3 runs (54 atoms): 1,576 to 2,338 s each on 32 vCPUs (AMD EPYC, Intel Xeon).", "single points in VASP, in rev-vdW-DF2, optB88-vdW, BEEF-vdW, 2 runs (54 atoms): 2,607 to 3,084 s each on 32 vCPUs (AMD EPYC, Intel Xeon).", "single points in VASP, in rev-vdW-DF2, with spin (54 atoms): 1,288 s on 32 vCPUs (AMD EPYC).", "search over packings with the learned potential PET-MAD-S and D3, 2 runs (29 atoms): 116 to 299 s each on 16 vCPUs (AMD EPYC, Intel Xeon)."]}